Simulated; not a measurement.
{"series": "Adsorption of CH4 on bare oxides", "what_changes": "the oxide", "about": "These values are gathered from the members' own records, and the series may have further members that aren't given here. A pair of members is compared in the methods that have both. The methods disagree on it if two put it in opposite orders, each by more than any stated margin, and it's otherwise too close to tell if one is within that margin. Signs are counted likewise. A percentage is null where the mean size is within the margin. Agreement between methods doesn't show that they're right.", "quantities": [{"quantity": "adsorption energy, in eV", "methods_and_checks": ["Plane-wave PAW DFT, with one adsorbate in a periodic slab's cell. A learned potential proposed the poses, r²SCAN+rVV10 relaxed the best, and the other functionals took its lowest structure, which they relaxed again on metals and left as it was elsewhere, so another form may be lower in them. Each value is for the lowest structure found in which the adsorbate stays whole, counted from the clean slab and the free adsorbate, and is negative for binding. A member that reacted in every start, or in effect in its lowest structure, is missing. Reactions weren't searched for and no barrier was calculated, so a member with no remark on a lower product may be only metastable too. Members can also differ in their cell, as each one's coverage shows, and unlike surfaces in their slab's thickness and in how fully they're ended."], "members": [{"member": "bare MgO(100)", "note": "0.7 per nm²; no bond to the surface", "r²SCAN+rVV10": -0.18, "rev-vdW-DF2": -0.12, "RPBE-D3": -0.23, "HSE06-D3": -0.24, "ωB97M-V": -0.18}, {"member": "bare α-Al₂O₃(0001)", "note": "0.7 per nm²; C partly bonded to the surface's Al at 2.38 Å", "r²SCAN+rVV10": -0.38, "rev-vdW-DF2": -0.29, "RPBE-D3": -0.26, "HSE06-D3": -0.4, "ωB97M-V": -0.37}, {"member": "bare α-quartz SiO₂(0001), closed by siloxane bridges", "note": "0.7 per nm²; no bond to the surface; its class is unchecked against measurements", "r²SCAN+rVV10": -0.12, "rev-vdW-DF2": -0.12, "RPBE-D3": -0.15, "HSE06-D3": -0.15, "ωB97M-V": -0.13}, {"member": "bare anatase TiO₂(101)", "note": "0.9 per nm²; H partly bonded to the surface's Ti at 2.60 Å", "r²SCAN+rVV10": -0.25, "rev-vdW-DF2": -0.19, "RPBE-D3": -0.25, "HSE06-D3": -0.27, "ωB97M-V": -0.26}, {"member": "bare NiO(100)", "note": "0.7 per nm²; no bond to the surface; its class is unchecked against measurements", "r²SCAN+rVV10": -0.26, "rev-vdW-DF2": -0.17, "RPBE-D3": -0.22, "HSE06-D3": -0.24}, {"member": "bare Cu₂O(111)", "note": "0.8 per nm²; C bonded to the surface's Cu at 2.26 Å; counted from a metastable form of the clean slab; its own record has a doubt", "r²SCAN+rVV10": -0.33, "rev-vdW-DF2": -0.24, "RPBE-D3": -0.27, "HSE06-D3": -0.39, "ωB97M-V": -0.43}, {"member": "bare wurtzite ZnO(10-10)", "note": "0.7 per nm²; no bond to the surface", "r²SCAN+rVV10": -0.32, "rev-vdW-DF2": -0.22, "RPBE-D3": -0.3, "HSE06-D3": -0.3, "ωB97M-V": -0.3}, {"member": "bare β-Ga₂O₃(010)", "note": "0.7 per nm²; C partly bonded to the surface's Ga at 2.59 Å; counted from a metastable form of the clean slab", "r²SCAN+rVV10": -0.38, "rev-vdW-DF2": -0.25, "RPBE-D3": -0.21, "HSE06-D3": -0.34, "ωB97M-V": -0.36}, {"member": "bare bixbyite Y₂O₃(111)", "note": "0.5 per nm²; C partly bonded to the surface's Y at 3.21 Å", "r²SCAN+rVV10": -0.34, "rev-vdW-DF2": -0.27, "RPBE-D3": -0.34, "HSE06-D3": -0.37, "ωB97M-V": -0.35}, {"member": "bare monoclinic ZrO₂(-111)", "note": "0.8 per nm²; H partly bonded to the surface's Zr at 2.64 Å", "r²SCAN+rVV10": -0.29, "rev-vdW-DF2": -0.22, "RPBE-D3": -0.22, "HSE06-D3": -0.31, "ωB97M-V": -0.3}, {"member": "bare α-MoO₃(010)", "note": "0.8 per nm²; no bond to the surface", "r²SCAN+rVV10": -0.12, "rev-vdW-DF2": -0.08, "RPBE-D3": -0.11, "HSE06-D3": -0.12, "ωB97M-V": -0.13}, {"member": "bare bixbyite In₂O₃(111)", "note": "0.6 per nm²; no bond to the surface", "r²SCAN+rVV10": -0.32, "rev-vdW-DF2": -0.22, "RPBE-D3": -0.25, "HSE06-D3": -0.31, "ωB97M-V": -0.32}, {"member": "bare rutile SnO₂(110)", "note": "0.8 per nm²; no bond to the surface", "r²SCAN+rVV10": -0.41, "rev-vdW-DF2": -0.29, "RPBE-D3": -0.25, "HSE06-D3": -0.41, "ωB97M-V": -0.44}, {"member": "bare hexagonal La₂O₃(0001)", "note": "0.8 per nm²; C partly bonded to the surface's La at 3.27 Å", "r²SCAN+rVV10": -0.21, "rev-vdW-DF2": -0.16, "RPBE-D3": -0.18, "HSE06-D3": -0.27, "ωB97M-V": -0.22}, {"member": "bare monoclinic HfO₂(-111)", "note": "0.8 per nm²; H partly bonded to the surface's Hf at 2.59 Å", "r²SCAN+rVV10": -0.31, "rev-vdW-DF2": -0.22, "RPBE-D3": -0.22, "HSE06-D3": -0.31, "ωB97M-V": -0.31}], "agreement": {"margin": 0.05, "all methods": {"on_each_member's_sign": {"agree": 15, "disagree": 0}, "on_each_pair's_order": {"agree": 30, "disagree": 3, "too_close_to_tell": 72}}, "rev-vdW-DF2 against r²SCAN+rVV10": {"on_each_member's_sign": {"agree": 15, "disagree": 0}, "on_each_pair's_order": {"agree": 58, "disagree": 0, "too_close_to_tell": 47}, "mean_difference": 0.0773, "mean_absolute_difference_as_percent_of_the_mean_size": 27.5, "mean_absolute_difference_in_changes_between_members_as_percent_of_their_mean_size": 35.5}, "RPBE-D3 against r²SCAN+rVV10": {"on_each_member's_sign": {"agree": 15, "disagree": 0}, "on_each_pair's_order": {"agree": 36, "disagree": 2, "too_close_to_tell": 67}, "mean_difference": 0.0507, "mean_absolute_difference_as_percent_of_the_mean_size": 21.8, "mean_absolute_difference_in_changes_between_members_as_percent_of_their_mean_size": 71.8}, "HSE06-D3 against r²SCAN+rVV10": {"on_each_member's_sign": {"agree": 15, "disagree": 0}, "on_each_pair's_order": {"agree": 60, "disagree": 0, "too_close_to_tell": 45}, "mean_difference": -0.014, "mean_absolute_difference_as_percent_of_the_mean_size": 9.2, "mean_absolute_difference_in_changes_between_members_as_percent_of_their_mean_size": 34.4}, "ωB97M-V against r²SCAN+rVV10": {"on_each_member's_sign": {"agree": 14, "disagree": 0}, "on_each_pair's_order": {"agree": 57, "disagree": 0, "too_close_to_tell": 34}, "mean_difference": -0.01, "mean_absolute_difference_as_percent_of_the_mean_size": 6.1, "mean_absolute_difference_in_changes_between_members_as_percent_of_their_mean_size": 24.8}}}]}